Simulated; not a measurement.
{"formula": "Na2ZnH4", "space_group": "Pnma", "property": "Bader charges", "method": {"name": "r²SCAN, with Bader's analysis of the density", "program": "our DFT code", "known_error": "In our tests on over 100 crystals, our DFT code's and VASP's mean charges of an element differed by 0.01 e in the median, and by about 0.3 e at most, in perchlorates, where our DFT code's match a calculation with all the electrons."}, "notes": ["A Bader charge is not an oxidation state: in a salt it's usually smaller, and in an alloy it also counts how the atoms share the space.", "Our own script averages the atoms' charges, and gives any maximum of the density on a bond between two like atoms of a non-metal or metalloid to those atoms.", "The remaining notes are on the crystal's structure and ground state.", "The gap in r²SCAN is typically 20 to 30% too narrow, by our tests."], "structure": {"cell": {"a": 6.806, "b": 5.421, "c": 9.364}, "sites": [["Na", "4c", -0.0157, 0.25, 0.1925], ["Na", "4c", 0.3314, 0.25, 0.9247], ["Zn", "4c", 0.2833, 0.25, 0.6003], ["H", "4c", 0.01, 0.25, 0.9485], ["H", "4c", 0.142, 0.25, 0.458], ["H", "8d", 0.2378, 0.0062, 0.6966]], "relaxed_in": "r²SCAN", "starting_structure": "a guess, made by putting other elements into another crystal's structure, and relaxing or resizing it with learned potentials"}, "values": {"mean_charges_e": {"Na": 0.86, "Zn": 0.58, "H": -0.58}, "mean_basin_volumes_Å3": {"Na": 9.8, "Zn": 17.0, "H": 12.4}}, "ground_state": {"method": "r²SCAN", "program": "our DFT code", "energy_above_hull_meV_per_atom": 0, "magnetic_order": "none"}, "run_times": {"this_property": ["Our DFT code, r²SCAN single point with Bader charges (28 atoms, 120 k-points): 10 s on 16 vCPUs (AMD EPYC)."]}}